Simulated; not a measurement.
{"formula": "Sr3(BH4)3(BO3)", "space_group": "Cmc2_1", "property": "Bader charges", "method": {"name": "r²SCAN, with Bader's analysis of the density", "program": "our DFT code", "known_error": "In our tests on over 100 crystals, our DFT code's and VASP's mean charges of an element differed by 0.01 e in the median, and by about 0.3 e at most, in perchlorates, where our DFT code's match a calculation with all the electrons."}, "notes": ["Sites are numbered by element in the order of the structure's list, and are given only where an element's atoms differ by 0.05 e or more.", "A Bader charge is not an oxidation state: in a salt it's usually smaller, and in an alloy it also counts how the atoms share the space.", "Our own script averages the atoms' charges, and gives any maximum of the density on a bond between two like atoms of a non-metal or metalloid to those atoms.", "The remaining notes are on the crystal's structure and ground state.", "The gap in r²SCAN is typically 20 to 30% too narrow, by our tests."], "structure": {"cell": {"a": 9.384, "b": 8.397, "c": 12.416}, "sites": [["Sr", "4a", 0, 0.0679, 0], ["Sr", "8b", 0.2331, 0.2225, 0.2673], ["H", "4a", 0, 0.3632, 0.7953], ["H", "4a", 0, 0.407, 0.3294], ["H", "8b", 0.1041, 0.4868, 0.1979], ["H", "8b", 0.1249, 0.2325, 0.4575], ["H", "8b", 0.1682, 0.3279, 0.9771], ["H", "8b", 0.1904, 0.1249, 0.5912], ["H", "8b", 0.2403, 0.3518, 0.5608], ["B", "4a", 0, 0.0022, 0.2747], ["B", "4a", 0, 0.4971, 0.7556], ["B", "8b", 0.2233, 0.2205, 0.521], ["O", "4a", 0, 0.1159, 0.1943], ["O", "8b", 0.127, 0.0452, 0.8204]], "relaxed_in": "r²SCAN", "starting_structure": "a guess, made by putting other elements into another crystal's structure, and relaxing or resizing it with learned potentials"}, "values": {"mean_charges_e": {"Sr": 1.65, "H": -0.66, "B": 1.94, "O": -1.61}, "charges_of_unlike_sites_e": {"B1": 2.38, "B2": 1.8, "B3": 1.8}, "mean_basin_volumes_Å3": {"Sr": 17.8, "H": 10.3, "B": 3.3, "O": 16.7}}, "ground_state": {"method": "r²SCAN", "program": "our DFT code", "energy_above_hull_meV_per_atom": 0, "magnetic_order": "none"}, "run_times": {"this_property": ["Our DFT code, r²SCAN single point with Bader charges (44 atoms, 96 k-points): 23 s on 16 vCPUs (AMD EPYC)."]}}